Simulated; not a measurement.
{"formula": "Y2VB6", "space_group": "P6/mmm", "property": "orbital make-up of the electronic states", "method": {"name": "r²SCAN, with Löwdin's projections of the states", "program": "our DFT code", "known_error": "In our tests on 61 crystals, our DFT code and VASP agreed within 0.05 eV on a centre and 1 point on a share nine times in ten, but another choice of orbitals often changes a share by 10 to 60% of itself, and typically moves a centre by 0.1 eV, or by 0.3 for an early metal's d and 0.7 for a metal's p."}, "notes": ["Our DFT code projects the states on free atoms' orbitals, made orthogonal by Löwdin's method, and our own script averages over energy, so counts and shares are approximate.", "A shell's centre is the mean energy of the middle 80% of its filled states, over all its element's atoms, and its marks are the means around their 10% and 90% points. Its count includes its share of the bonds, so a formally empty shell has one too.", "Energies are from the Fermi level, and states are counted down to −17 eV. A shell may have gaps between its marks, so its centre is a mean and needn't be a level. Weight in a distant band can pull a mark far out, and the centre too.", "Densities of states are of both spins, and are converged to about 5%, except beside narrow peaks and in dips. Those at the Fermi level are averaged over about 0.1 eV, so beside a steep edge they take in its tail.", "The rest of the states lies in shells that aren't named, such as most elements' outer s, or in no orbital, as between the atoms. Most metals' empty p shells aren't projected on, so their neighbours' counts and shares take in part of that weight.", "The d shell of Y is wide enough to take in part of the neighbours' states, so its weight in the filled states and at the Fermi level can be too high.", "The remaining notes are on the crystal's structure and ground state.", "r²SCAN can give a metal moments that are too large, or that the real one lacks, and can choose the wrong order."], "structure": {"cell": {"a": 5.533, "c": 3.626}, "sites": [["Y", "2c", "1/3", "2/3", 0], ["V", "1a", 0, 0, 0], ["B", "6k", 0.3156, 0, 0.5]], "relaxed_in": "r²SCAN", "starting_structure": "a guess, made by putting other elements into a known structure and scaling its cell"}, "values": {"filled_shells": {"Y 4d": {"electrons_per_atom": 2.1, "centre_eV": -3.6, "lower_mark_eV": -9.1, "upper_mark_eV": -0.6}, "V 3d": {"electrons_per_atom": 3.7, "centre_eV": -1.9, "lower_mark_eV": -5.0, "upper_mark_eV": -0.6}, "B 2p": {"electrons_per_atom": 2.5, "centre_eV": -3.9, "lower_mark_eV": -8.3, "upper_mark_eV": -1.5}}, "states_at_the_fermi_level_per_eV_per_atom": 0.19, "mean_states_per_eV_per_atom_in_ranges_from_the_fermi_level": {"−1.5 to 0 eV": 0.32, "−0.3 to 0 eV": 0.19, "0 to 0.3 eV": 0.16, "0 to 1.5 eV": 0.28}, "shares_at_the_fermi_level_percent": {"Y 4d": 44, "B 2p": 30, "V 3d": 22, "the rest": 3}, "states_at_the_fermi_level_per_eV_per_atom_of_its_element": {"Y 4d": 0.39, "V 3d": 0.39, "B 2p": 0.087}}, "ground_state": {"method": "r²SCAN", "program": "our DFT code", "energy_above_hull_meV_per_atom": 105, "magnetic_order": "antiferromagnetic"}, "notes_on_the_results": {"notes": ["Within 1.5 eV of the Fermi level the density of states, per eV and atom and averaged over about 0.1 eV, is highest (0.67) at −1.30 eV. It stays above half of that from −1.48 to −1.07 eV. Within 1.5 eV of the Fermi level it is lowest (0.12) at +0.30 eV."]}, "run_times": {"this_property": ["Our DFT code, r²SCAN single point with density of states (18 atoms, 320 k-points, 1,764-point k-mesh for the density of states, spin-polarised): 20 s on 16 vCPUs (AMD EPYC)."]}}